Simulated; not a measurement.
{"formula": "Nb2Se9", "space_group": "C2/c", "property": "orbital make-up of the electronic states", "method": {"name": "r²SCAN+rVV10, with Löwdin's projections of the states", "program": "our DFT code", "known_error": "In our tests on 61 crystals, our DFT code and VASP agreed within 0.05 eV on a centre and 1 point on a share nine times in ten, but another choice of orbitals often changes a share by 10 to 60% of itself, and typically moves a centre by 0.1 eV, or by 0.3 for an early metal's d and 0.7 for a metal's p."}, "notes": ["Our DFT code projects the states on free atoms' orbitals, made orthogonal by Löwdin's method, and our own script averages over energy, so counts and shares are approximate.", "A shell's centre is the mean energy of the middle 80% of its filled states, over all its element's atoms, and its marks are the means around their 10% and 90% points. Its count includes its share of the bonds, so a formally empty shell has one too.", "Energies are from the valence-band top, and states are counted down to −17 eV. A shell may have gaps between its marks, so its centre is a mean and needn't be a level. Weight in a distant band can pull a mark far out, and the centre too.", "The shares of the highest filled and the lowest empty state are means over any states that are degenerate with them. Those within 0.3 eV can differ, since a flatter band nearby can outweigh that state.", "The rest of the states lies in shells that aren't named, such as most elements' outer s, or in no orbital, as between the atoms. Most metals' empty p shells aren't projected on, so their neighbours' counts and shares take in part of that weight.", "These states are calculated without spin–orbit coupling, which would split Se 4p."], "caution": "The crystal's structure or ground state is in some doubt; see the notes after the results.", "values": {"filled_shells": {"Nb 4d": {"electrons_per_atom": 4.1, "centre_eV": -2.69, "lower_mark_eV": null, "upper_mark_eV": -0.2}, "Se 4p": {"electrons_per_atom": 4.2, "centre_eV": -3.35, "lower_mark_eV": -6.1, "upper_mark_eV": -1.2}}, "shares_within_0.3_eV_of_the_valence_band_top_percent": {"Nb 4d": 70, "Se 4p": 27, "the rest": 3}, "shares_within_0.3_eV_of_the_conduction_band_bottom_percent": {"Se 4p": 79, "Nb 4d": 13, "the rest": 8}, "shares_of_the_highest_filled_state_percent": {"Nb 4d": 71, "Se 4p": 27, "the rest": 2}, "shares_of_the_lowest_empty_state_percent": {"Se 4p": 80, "Nb 4d": 12, "the rest": 9}}, "structure": {"cell": {"a": 10.929, "b": 12.786, "c": 8.191, "beta": 94.77}, "sites": [["Nb", "8f", 0.1312, 0.2316, 0.4139], ["Se", "4e", 0, 0.0813, 0.25], ["Se", "8f", 0.0591, 0.1474, 0.9588], ["Se", "8f", 0.1042, 0.3062, 0.1011], ["Se", "8f", 0.1621, 0.3488, 0.6791], ["Se", "8f", 0.2343, 0.4187, 0.4439]], "relaxed_in": "r²SCAN+rVV10", "starting_structure": "a guess, made by putting other elements into another crystal's structure, and relaxing or resizing it with learned potentials"}, "ground_state": {"method": "r²SCAN+rVV10", "program": "our DFT code", "energy_above_hull_meV_per_atom": 0, "magnetic_order": "none"}, "notes_on_the_results": {"notes": ["Part of Nb 4d lies far down, among the s bands, which pull its lower mark down to −8.9 eV, so that isn't given as a value.", "The remaining notes are on the crystal's structure and ground state.", "At its size, the gap in r²SCAN+rVV10 is typically 20 to 40% too narrow, by our tests, and can be under half the real one."]}, "run_times": {"this_property": ["Our DFT code, r²SCAN+rVV10 single point with density of states (22 atoms, 4×4×4 k-mesh, 7×7×7 k-mesh for the density of states): 1.7 min on 16 vCPUs (AMD EPYC)."]}}